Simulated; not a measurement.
{"formula": "Ba6PoO8", "space_group": "Fm-3m", "property": "band gap", "method": {"name": "HSE06, without phonons or spin–orbit coupling, but for the values that name the coupling", "program": "dft", "known_error": "In our tests on 150 semiconductors to which it gave 1 to 4 eV, HSE06 missed the measured gap by 0.3 eV on average, and was up to about 1 eV too narrow in ionic ones."}, "notes": ["The change that spin–orbit coupling makes to the gap is from HSE06 made self-consistent with it.", "The remaining notes are on the crystal's structure and ground state.", "Nearly all the compounds of Po from which the hull is built are copies of like elements' compounds, so a missing competing phase is likelier than usual."], "values": {"band_gap_eV": 3.23, "gap_type": "indirect", "valence_top_at": "X", "conduction_bottom_at": "Γ", "least_direct_gap_eV": 3.54, "least_direct_gap_at": "X", "band_gap_with_spin_orbit_eV": 3.18, "least_direct_gap_with_spin_orbit_eV": 3.49}, "structure": {"cell": {"a": 10.892}, "sites": [["Ba", "24d", 0, 0.25, 0.25], ["Po", "4a", 0, 0, 0], ["O", "8c", 0.25, 0.25, 0.25], ["O", "24e", 0.2111, 0, 0]], "relaxed_in": "r²SCAN", "starting_structure": "a guess, made by putting other elements into another crystal's structure, with its cell estimated from like compounds, by learned potentials and a fit to DFT's volumes"}, "ground_state": {"method": "r²SCAN", "program": "dft", "energy_above_hull_meV_per_atom": 7, "band_gap_eV": 2.56, "band_gap_with_spin_orbit_eV": 2.53, "magnetic_order": "none"}, "run_times": {"this_property": ["HSE06 single point with band energies, 2 runs (15 atoms, 3×3×3 k-mesh): 14 s (bands at 3 k-points) and 22 s (bands at 1 k-point) on 16 vCPUs.", "HSE06 single point (15 atoms, 16 k-points): 13 s on 16 vCPUs (Intel Xeon).", "HSE06+SOC single point (15 atoms, 16 k-points): 2.0 min on 16 vCPUs (Intel Xeon).", "Together these used 46 vCPU-minutes."]}}